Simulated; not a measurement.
{"series": "Selective deposition: each precursor on a layer of aniline on amorphous InGaZnO₄ with 6.9 OH per nm²", "what_changes": "the precursor", "about": "These values are gathered from the members' own records, and the series may have further members that aren't given here. A pair of members is compared in the methods that have both. The methods disagree on it if two put it in opposite orders, each by more than any stated margin, and it's otherwise too close to tell if one is within that margin. Signs are counted likewise. A percentage is null where the mean size is within the margin. Agreement between methods doesn't show that they're right.", "quantities": [{"quantity": "the whole precursor's adsorption energy on the full layer, in eV", "methods_and_checks": ["Plane-wave PAW DFT on slabs in the DFT code. Learned potentials proposed the structures, r²SCAN+rVV10 converged them, and any other method is a single point on those. Energies have no zero-point terms. Each member has the fastest of its searched reactions, by transition-state theory at 250 °C and 10 Pa, so the sort can change along the series. A product can fall back until its by-product leaves, or until a further step uses it up, which is assumed to take a second. An H atom that splits off an arriving molecule on a metal is assumed not to return. The layer is one packing in a small periodic cell, on an ideal slab, and a missing molecule repeats in every cell. A real layer has a range of gaps, and boundaries and dirt, and can spread aside to make room. A co-reactant can also change it, as by hydrolysing a silane's remaining ligands. So these numbers don't say whether a real film grows. No barrier in a layer has been checked against a measurement. Forty cases on layers were searched again, from another seed and with twice the effort. In r²SCAN+rVV10, 76 bound states moved by 0.06 eV on average (5% of the binding), and three were lower by 0.2 to 0.9 eV. 126 reactions' tops moved by 0.15 eV (13% of their mean distance from the gas's level): 12 were lower by 0.2 to 1.3 eV, and 14 higher by 0.2 to 1.0. So the fastest rate at 250 °C moved over a hundredfold on 17 of 75 faces. Both searches share their potentials and their rules for sites, and can miss the same path. These are calculated steps on ideal slabs, and no forecast of whether or where a film grows, even where the methods agree. A rule that we built on such steps called 22 of 50 published cases of selective deposition rightly (44%), where always saying “no selectivity” gets 25."], "members": [{"member": "Hf(NMe₂)₄ [tetrakis(dimethylamido)hafnium]", "r²SCAN+rVV10": -0.85, "rev-vdW-DF2": -0.7, "optB88-vdW": -1.07, "HSE06-D3(BJ)": -0.86}, {"member": "HfCl₄ [hafnium tetrachloride]", "r²SCAN+rVV10": -0.57, "rev-vdW-DF2": -0.44, "optB88-vdW": -0.67, "HSE06-D3(BJ)": -0.67}, {"member": "MoO₂Cl₂ [dichlorodioxomolybdenum]", "r²SCAN+rVV10": -0.63, "rev-vdW-DF2": -0.5, "optB88-vdW": -0.73, "HSE06-D3(BJ)": -0.73}, {"member": "Ru(tmm)(CO)₃ [tricarbonyl(trimethylenemethane)ruthenium]", "r²SCAN+rVV10": -0.58, "rev-vdW-DF2": -0.45, "optB88-vdW": -0.73, "HSE06-D3(BJ)": -0.56}]}, {"quantity": "the energy of the fastest reaction's top on the full layer, from the reactants, in eV"}, {"quantity": "the whole precursor's adsorption energy on the layer with one molecule missing, in eV", "methods_and_checks": ["Plane-wave PAW DFT on slabs in the DFT code. Learned potentials proposed the structures, r²SCAN+rVV10 converged them, and any other method is a single point on those. Energies have no zero-point terms. Each member has the fastest of its searched reactions, by transition-state theory at 250 °C and 10 Pa, so the sort can change along the series. A product can fall back until its by-product leaves, or until a further step uses it up, which is assumed to take a second. An H atom that splits off an arriving molecule on a metal is assumed not to return. The layer is one packing in a small periodic cell, on an ideal slab, and a missing molecule repeats in every cell. A real layer has a range of gaps, and boundaries and dirt, and can spread aside to make room. A co-reactant can also change it, as by hydrolysing a silane's remaining ligands. So these numbers don't say whether a real film grows. No barrier in a layer has been checked against a measurement. Forty cases on layers were searched again, from another seed and with twice the effort. In r²SCAN+rVV10, 76 bound states moved by 0.06 eV on average (5% of the binding), and three were lower by 0.2 to 0.9 eV. 126 reactions' tops moved by 0.15 eV (13% of their mean distance from the gas's level): 12 were lower by 0.2 to 1.3 eV, and 14 higher by 0.2 to 1.0. So the fastest rate at 250 °C moved over a hundredfold on 17 of 75 faces. Both searches share their potentials and their rules for sites, and can miss the same path. These are calculated steps on ideal slabs, and no forecast of whether or where a film grows, even where the methods agree. A rule that we built on such steps called 22 of 50 published cases of selective deposition rightly (44%), where always saying “no selectivity” gets 25."], "members": [{"member": "Hf(NMe₂)₄ [tetrakis(dimethylamido)hafnium]", "r²SCAN+rVV10": -0.91, "rev-vdW-DF2": -0.81, "optB88-vdW": -1.17, "HSE06-D3(BJ)": -0.97}, {"member": "HfCl₄ [hafnium tetrachloride]", "r²SCAN+rVV10": -1.27, "rev-vdW-DF2": -1.04, "optB88-vdW": -1.32, "HSE06-D3(BJ)": -1.38}, {"member": "MoO₂Cl₂ [dichlorodioxomolybdenum]", "r²SCAN+rVV10": -1.11, "rev-vdW-DF2": -0.81, "optB88-vdW": -1.09, "HSE06-D3(BJ)": -1.22}, {"member": "Ru(tmm)(CO)₃ [tricarbonyl(trimethylenemethane)ruthenium]", "r²SCAN+rVV10": -0.69, "rev-vdW-DF2": -0.57, "optB88-vdW": -0.9, "HSE06-D3(BJ)": -0.71}]}, {"quantity": "the energy of the fastest reaction's top on the layer with one molecule missing, from the reactants, in eV"}]}